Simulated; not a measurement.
{"series": "Reactions of Ru(acac)2(CO) at models of a dielectric's sites", "what_changes": "the site", "about": "These values are gathered from the members' own records, and the series may have further members that aren't given here. A pair of members is compared in the methods that have both. The methods disagree on it if two put it in opposite orders, each by more than any stated margin, and it's otherwise too close to tell if one is within that margin. Signs are counted likewise. A percentage is null where the mean size is within the margin. Agreement between methods doesn't show that they're right.", "quantities": [{"quantity": "the reaction's enthalpy at 298 K, in kJ/mol", "methods_and_checks": ["Single points in def2-TZVPD in PySCF, on ωB97X-D3(BJ) structures (or in a few cases ωB97X-V's) that the learned potential OrbMol-v2 proposed, with harmonic thermal terms. Each is one reaction of free molecules in the gas, which was listed by rule, and the pair may react faster in another way. Against measurements on small molecules, ωB97M-V missed three of our five marks. Its reaction enthalpies are off by 7 kJ/mol on average (8%) in 27 cases with no transition metal, which passed, and by 20 (24%) in 14 with one, which missed. Its 16 rates of abstraction are off threefold on average, which passed. Its 12 other rates are off twentyfold, and their changes between like cases by 106%, which missed. The worst are its only two of transition metals: Ti(NMe2)4 with NH3 is ten million times too slow, for no known reason, and Fe(CO)4 with H2, which changes spin, 20,000 times too fast. Its 20 activation energies are off by 7 kJ/mol (42%), which missed. In that order CCSD(T), which lacks that Ti case, is off by 6%, 16%, elevenfold, eightfold and 21%. Four more cases have no calculated rate. Nearly all the rates are of silanes and germanes, and none is of Mo, W, Ru, Rh or Ir, nor of an exchange between centres, a silylation, an addition to an oxo or a transfer of O. The second reactant is a small molecule that stands for one site of a surface, and its other groups only cap the bonds that would go on into the solid. It's free in the gas, so it lacks the solid's stiffness, crowding and neighbouring sites, and a cap that bends round and binds can set a value or a trend. Each molecule is taken as a monomer, though some dimerise, as many of Al's do. No site's model was checked against a measurement on a surface. So a small difference between two sites may be chance."], "members": [{"member": "a lone silanol, in its smallest model (silica, as SiH3OH), at its H–OSiH3: Ru(acac)2(CO) + SiH3OH → RuH(OSiH3)(acac)2(CO) (acac is acetylacetonate, C5H7O2)", "note": "Ru(acac)2(CO) is a fragment of the precursor Ru(acac)2(CO)2, and the cost of making it is left out. In the product the new H bridges the metal and a ligand's carbon (C–H 1.42 Å, order 0.35), so it's no plain hydride. Its own record has other doubts.", "ωB97M-V": 93.2, "PW6B95-D3(BJ)": 94.1, "PBE0-D3(BJ)": 88.3, "r²SCAN-D4": 52.6}, {"member": "a phenolic hydroxyl (an oxidised carbon mask, or a resist, as C6H5OH), at its H–OC6H5: Ru(acac)2(CO) + C6H5OH → RuH(OC6H5)(acac)2(CO) (acac is acetylacetonate, C5H7O2)", "note": "Ru(acac)2(CO) is a fragment of the precursor Ru(acac)2(CO)2, and the cost of making it is left out. In the product the new H bridges the metal and a ligand's carbon (C–H 1.42 Å, order 0.37), so it's no plain hydride. Its own record has other doubts.", "ωB97M-V": 86.4, "PW6B95-D3(BJ)": 86.9, "PBE0-D3(BJ)": 78.2, "r²SCAN-D4": 36.9}, {"member": "a silazane ring of two Si (silicon nitride, as cyclo[NHSiH2NHSiH2]), at its H–cyclo[NSiH2NHSiH2]: Ru(acac)2(CO) + cyclo[NHSiH2NHSiH2] → RuH(cyclo[NSiH2NHSiH2])(acac)2(CO) (acac is acetylacetonate, C5H7O2)", "note": "Ru(acac)2(CO) is a fragment of the precursor Ru(acac)2(CO)2, and the cost of making it is left out. The pair has a bound form at -117 kJ/mol in ωB97M-V, far under both the free reactants and the products. Unless only a cap holds that, the molecule may stay on the site instead, or react in another way. In the product the new H bridges the metal and a ligand's carbon (C–H 1.37 Å, order 0.41), so it's no plain hydride. Its own record has other doubts.", "ωB97M-V": 93.4, "PW6B95-D3(BJ)": 91.0, "PBE0-D3(BJ)": 80.3, "r²SCAN-D4": 49.7}, {"member": "an imide bridge (silicon nitride, as SiH3NHSiH3), at its H–N(SiH3)2: Ru(acac)2(CO) + SiH3NHSiH3 → RuH(N(SiH3)2)(acac)2(CO) (acac is acetylacetonate, C5H7O2)", "note": "Ru(acac)2(CO) is a fragment of the precursor Ru(acac)2(CO)2, and the cost of making it is left out. Its own record has doubts.", "ωB97M-V": 91.4, "PW6B95-D3(BJ)": 97.6, "PBE0-D3(BJ)": 90.9, "r²SCAN-D4": 64.4}], "agreement": {"margin": 4.0, "all methods": {"on_each_member's_sign": {"agree": 4, "disagree": 0}, "on_each_pair's_order": {"agree": 2, "disagree": 0, "too_close_to_tell": 4}}, "PW6B95-D3(BJ) against ωB97M-V": {"on_each_member's_sign": {"agree": 4, "disagree": 0}, "on_each_pair's_order": {"agree": 3, "disagree": 0, "too_close_to_tell": 3}, "mean_difference": 1.3, "mean_absolute_difference_as_percent_of_the_mean_size": 2.7, "mean_absolute_difference_in_changes_between_members_as_percent_of_their_mean_size": null}, "PBE0-D3(BJ) against ωB97M-V": {"on_each_member's_sign": {"agree": 4, "disagree": 0}, "on_each_pair's_order": {"agree": 2, "disagree": 0, "too_close_to_tell": 4}, "mean_difference": -6.68, "mean_absolute_difference_as_percent_of_the_mean_size": 7.3, "mean_absolute_difference_in_changes_between_members_as_percent_of_their_mean_size": null}, "r²SCAN-D4 against ωB97M-V": {"on_each_member's_sign": {"agree": 4, "disagree": 0}, "on_each_pair's_order": {"agree": 3, "disagree": 0, "too_close_to_tell": 3}, "mean_difference": -40.2, "mean_absolute_difference_as_percent_of_the_mean_size": 44.1, "mean_absolute_difference_in_changes_between_members_as_percent_of_their_mean_size": null}}}, {"quantity": "the enthalpy of the fastest path's highest saddle over the free reactants at 298 K, in kJ/mol", "methods_and_checks": ["Single points in def2-TZVPD in PySCF, on ωB97X-D3(BJ) structures (or in a few cases ωB97X-V's) that the learned potential OrbMol-v2 proposed, with harmonic thermal terms. Each is one reaction of free molecules in the gas, which was listed by rule, and the pair may react faster in another way. Against measurements on small molecules, ωB97M-V missed three of our five marks. Its reaction enthalpies are off by 7 kJ/mol on average (8%) in 27 cases with no transition metal, which passed, and by 20 (24%) in 14 with one, which missed. Its 16 rates of abstraction are off threefold on average, which passed. Its 12 other rates are off twentyfold, and their changes between like cases by 106%, which missed. The worst are its only two of transition metals: Ti(NMe2)4 with NH3 is ten million times too slow, for no known reason, and Fe(CO)4 with H2, which changes spin, 20,000 times too fast. Its 20 activation energies are off by 7 kJ/mol (42%), which missed. In that order CCSD(T), which lacks that Ti case, is off by 6%, 16%, elevenfold, eightfold and 21%. Four more cases have no calculated rate. Nearly all the rates are of silanes and germanes, and none is of Mo, W, Ru, Rh or Ir, nor of an exchange between centres, a silylation, an addition to an oxo or a transfer of O. The second reactant is a small molecule that stands for one site of a surface, and its other groups only cap the bonds that would go on into the solid. It's free in the gas, so it lacks the solid's stiffness, crowding and neighbouring sites, and a cap that bends round and binds can set a value or a trend. Each molecule is taken as a monomer, though some dimerise, as many of Al's do. No site's model was checked against a measurement on a surface. So a small difference between two sites may be chance."], "members": [{"member": "a lone silanol, in its smallest model (silica, as SiH3OH), at its H–OSiH3: Ru(acac)2(CO) + SiH3OH → RuH(OSiH3)(acac)2(CO) (acac is acetylacetonate, C5H7O2)", "note": "Ru(acac)2(CO) is a fragment of the precursor Ru(acac)2(CO)2, and the cost of making it is left out. Its own record has doubts.", "ωB97M-V": 118.6, "PW6B95-D3(BJ)": 121.4, "PBE0-D3(BJ)": 116.7, "r²SCAN-D4": 81.9}, {"member": "a phenolic hydroxyl (an oxidised carbon mask, or a resist, as C6H5OH), at its H–OC6H5: Ru(acac)2(CO) + C6H5OH → RuH(OC6H5)(acac)2(CO) (acac is acetylacetonate, C5H7O2)", "note": "Ru(acac)2(CO) is a fragment of the precursor Ru(acac)2(CO)2, and the cost of making it is left out. Its own record has doubts.", "ωB97M-V": 116.8, "PW6B95-D3(BJ)": 120.6, "PBE0-D3(BJ)": 114.2, "r²SCAN-D4": 79.4}, {"member": "a silazane ring of two Si (silicon nitride, as cyclo[NHSiH2NHSiH2]), at its H–cyclo[NSiH2NHSiH2]: Ru(acac)2(CO) + cyclo[NHSiH2NHSiH2] → RuH(cyclo[NSiH2NHSiH2])(acac)2(CO) (acac is acetylacetonate, C5H7O2)", "note": "Ru(acac)2(CO) is a fragment of the precursor Ru(acac)2(CO)2, and the cost of making it is left out. Its own record has doubts.", "ωB97M-V": 185.3, "PW6B95-D3(BJ)": 188.5, "PBE0-D3(BJ)": 186.8, "r²SCAN-D4": 154.0}, {"member": "an imide bridge (silicon nitride, as SiH3NHSiH3), at its H–N(SiH3)2: Ru(acac)2(CO) + SiH3NHSiH3 → RuH(N(SiH3)2)(acac)2(CO) (acac is acetylacetonate, C5H7O2)", "note": "Ru(acac)2(CO) is a fragment of the precursor Ru(acac)2(CO)2, and the cost of making it is left out. Its own record has doubts.", "ωB97M-V": 115.5, "PW6B95-D3(BJ)": 116.5, "PBE0-D3(BJ)": 109.2, "r²SCAN-D4": 80.0}], "agreement": {"margin": 4.0, "all methods": {"on_each_member's_sign": {"agree": 4, "disagree": 0}, "on_each_pair's_order": {"agree": 3, "disagree": 0, "too_close_to_tell": 3}}, "PW6B95-D3(BJ) against ωB97M-V": {"on_each_member's_sign": {"agree": 4, "disagree": 0}, "on_each_pair's_order": {"agree": 3, "disagree": 0, "too_close_to_tell": 3}, "mean_difference": 2.7, "mean_absolute_difference_as_percent_of_the_mean_size": 2.0, "mean_absolute_difference_in_changes_between_members_as_percent_of_their_mean_size": 4.2}, "PBE0-D3(BJ) against ωB97M-V": {"on_each_member's_sign": {"agree": 4, "disagree": 0}, "on_each_pair's_order": {"agree": 3, "disagree": 0, "too_close_to_tell": 3}, "mean_difference": -2.32, "mean_absolute_difference_as_percent_of_the_mean_size": 2.3, "mean_absolute_difference_in_changes_between_members_as_percent_of_their_mean_size": 11.4}, "r²SCAN-D4 against ωB97M-V": {"on_each_member's_sign": {"agree": 4, "disagree": 0}, "on_each_pair's_order": {"agree": 3, "disagree": 0, "too_close_to_tell": 3}, "mean_difference": -35.2, "mean_absolute_difference_as_percent_of_the_mean_size": 26.3, "mean_absolute_difference_in_changes_between_members_as_percent_of_their_mean_size": 9.2}}}]}